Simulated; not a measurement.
{"formula": "CmS", "space_group": "Fm-3m", "property": "magnetic ground state among collinear orders", "method": {"name": "r²SCAN", "program": "dft", "known_error": "On compounds of Ce, Yb and the actinides in our tests, it told rightly whether a magnet has a net moment or is an antiferromagnet in 29 of 41, and gave moments to 30 of 43 that have no magnetic order."}, "notes": ["The moments are spins alone, and a site's is that within a sphere whose radius is about 0.4 of its atom's shortest bond.", "The values with spin–orbit coupling rest on a further run, with no atom moved and the spins started along c. All the others leave it out.", "Nearly all the compounds of Cm from which the hull is built are copies of like elements' compounds, so a missing competing phase is likelier than usual.", "r²SCAN can choose the wrong magnetic order in a metal."], "caution": "Some of these results are doubtful; see the notes after them.", "structure": {"cell": {"a": 5.628}, "sites": [["Cm", "4a", 0, 0, 0], ["S", "4b", 0.5, 0.5, 0.5]], "relaxed_in": "r²SCAN", "starting_structure": "a guess, made by putting other elements into another crystal's structure, with its cell estimated from like compounds, by learned potentials and a fit to DFT's volumes"}, "values": {"magnetic_order": "antiferromagnetic", "kind_of_order_is_decided_in_this_method": true, "net_moment_μB_per_formula_unit": 0.0, "site_moments_μB": {"Cm": [6.68, -6.68]}, "with_spin_orbit": {"sizes_of_spin_moments_μB": {"Cm": 6.51}}, "without_it_on_the_same_k_points": {"sizes_of_spin_moments_μB": {"Cm": 6.67}}, "list_of_orders": [{"order": "the ground state's order (spins opposed in half of the Cm–Cm pairs at 3.98 Å and all at 5.63 Å)", "energy_meV_per_magnetic_atom": -93}, {"order": "spins opposed in 2/3 of the Cm–Cm pairs at 3.98 Å and 1/3 at 5.63 Å", "energy_meV_per_magnetic_atom": -75}, {"order": "spins opposed in 2/3 of the Cm–Cm pairs at 3.98 Å and none at 5.63 Å", "energy_meV_per_magnetic_atom": -39}, {"order": "parallel spins", "energy_meV_per_magnetic_atom": 0}]}, "ground_state": {"method": "r²SCAN", "program": "dft", "energy_above_hull_meV_per_atom": 0}, "notes_on_the_results": {"notes": ["By their coarse meshes of k-points, the list's energies can be several meV off.", "Spins are opposed in half of the Cm–Cm pairs at 3.98 Å and in all at 5.63 Å. The spins form alternating (111) layers, 3.2 Å apart. The pairs that S bridges at over 140° are Cm–S–Cm at 5.63 Å (180°), all opposed.", "This is the lowest state found from four collinear starts. The list's distances and energies, per Cm, are from rougher runs with fewer k-points, on the structure relaxed from parallel spins. With the two compared states relaxed and with the full k-points, this state lies 91 meV per Cm below parallel spins.", "In its magnetic order, a distortion strains the crystal by up to 0.7%, which is averaged out in the structure that is given."]}}